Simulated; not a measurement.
{"series": "Adsorption of substituted benzenes on bare Cu₂O(111)", "what_changes": "the substituent", "about": "These values are gathered from the members' own records, and the series may have further members that aren't given here. A pair of members is compared in the methods that have both. The methods disagree on it if two put it in opposite orders, each by more than any stated margin, and it's otherwise too close to tell if one is within that margin. Signs are counted likewise. A percentage is null where the mean size is within the margin. Agreement between methods doesn't show that they're right.", "quantities": [{"quantity": "adsorption energy, in eV", "methods_and_checks": ["Plane-wave PAW DFT, with one adsorbate in a periodic slab's cell. A learned potential proposed the poses, r²SCAN+rVV10 relaxed the best, and the other functionals took its lowest structure, which they relaxed again on metals and left as it was elsewhere, so another form may be lower in them. Each value is for the lowest structure found in which the adsorbate stays whole, counted from the clean slab and the free adsorbate, and is negative for binding. A member that reacted in every start, or in effect in its lowest structure, is missing. Reactions weren't searched for and no barrier was calculated, so a member with no remark on a lower product may be only metastable too. Members can also differ in their cell, as each one's coverage shows, and unlike surfaces in their slab's thickness and in how fully they're ended."], "members": [{"member": "C6H6", "note": "0.8 per nm²; C bonded to the surface's Cu at 2.12 Å; counted from another form of the clean slab, 0.12 eV below its first in r²SCAN+rVV10", "r²SCAN+rVV10": -1.22, "rev-vdW-DF2": -0.94, "RPBE-D3": -1.18, "HSE06-D3": -1.26, "ωB97M-V": -1.21}, {"member": "aniline", "note": "0.8 per nm²; N bonded to the surface's Cu at 1.94 Å; counted from another form of the clean slab, 0.11 eV below its first in r²SCAN+rVV10", "r²SCAN+rVV10": -1.81, "rev-vdW-DF2": -1.56, "RPBE-D3": -1.81, "HSE06-D3": -1.98, "ωB97M-V": -1.99}, {"member": "PhSH", "note": "0.8 per nm²; S bonded to the surface's Cu at 2.17 Å; counted from another form of the clean slab, 0.11 eV below its first in r²SCAN+rVV10; its class is unchecked against measurements", "r²SCAN+rVV10": -1.8, "rev-vdW-DF2": -1.55, "RPBE-D3": -1.87, "HSE06-D3": -2.03, "ωB97M-V": -1.9}, {"member": "benzaldehyde", "note": "0.8 per nm²; O bonded to the surface's Cu at 1.89 Å; counted from another form of the clean slab, 0.11 eV below its first in r²SCAN+rVV10", "r²SCAN+rVV10": -1.7, "rev-vdW-DF2": -1.24, "RPBE-D3": -1.31, "HSE06-D3": -1.46, "ωB97M-V": -1.32}], "agreement": {"margin": 0.05, "all methods": {"on_each_member's_sign": {"agree": 4, "disagree": 0}, "on_each_pair's_order": {"agree": 5, "disagree": 1}}, "rev-vdW-DF2 against r²SCAN+rVV10": {"on_each_member's_sign": {"agree": 4, "disagree": 0}, "on_each_pair's_order": {"agree": 5, "disagree": 0, "too_close_to_tell": 1}, "mean_difference": 0.31, "mean_absolute_difference_as_percent_of_the_mean_size": 19.0, "mean_absolute_difference_in_changes_between_members_as_percent_of_their_mean_size": 35.3}, "RPBE-D3 against r²SCAN+rVV10": {"on_each_member's_sign": {"agree": 4, "disagree": 0}, "on_each_pair's_order": {"agree": 5, "disagree": 0, "too_close_to_tell": 1}, "mean_difference": 0.09, "mean_absolute_difference_as_percent_of_the_mean_size": 7.7, "mean_absolute_difference_in_changes_between_members_as_percent_of_their_mean_size": 75.9}, "HSE06-D3 against r²SCAN+rVV10": {"on_each_member's_sign": {"agree": 4, "disagree": 0}, "on_each_pair's_order": {"agree": 5, "disagree": 0, "too_close_to_tell": 1}, "mean_difference": -0.05, "mean_absolute_difference_as_percent_of_the_mean_size": 10.4, "mean_absolute_difference_in_changes_between_members_as_percent_of_their_mean_size": 82.4}, "ωB97M-V against r²SCAN+rVV10": {"on_each_member's_sign": {"agree": 4, "disagree": 0}, "on_each_pair's_order": {"agree": 5, "disagree": 0, "too_close_to_tell": 1}, "mean_difference": 0.0275, "mean_absolute_difference_as_percent_of_the_mean_size": 10.3, "mean_absolute_difference_in_changes_between_members_as_percent_of_their_mean_size": 95.7}}}]}